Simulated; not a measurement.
{"series": "Adsorption of F on bare silicides and aluminides, beyond DFT", "what_changes": "the compound", "about": "These values are gathered from the members' own records, and the series may have further members that aren't given here. A pair of members is compared in the methods that have both. The methods disagree on it if two put it in opposite orders, each by more than any stated margin, and it's otherwise too close to tell if one is within that margin. Signs are counted likewise. A percentage is null where the mean size is within the margin. Agreement between methods doesn't show that they're right.", "quantities": [{"quantity": "adsorption energy, in eV", "methods_and_checks": ["Plane-wave PAW DFT, with one adsorbate in a periodic slab's cell. A learned potential proposed the poses, r²SCAN+rVV10 relaxed the best, and the other functionals took its lowest structure, which they relaxed again on metals and left as it was elsewhere, so another form may be lower in them. Each value is for the lowest structure found in which the adsorbate stays whole, counted from the clean slab and the free adsorbate, and is negative for binding. A member that reacted in every start, or in effect in its lowest structure, is missing. Reactions weren't searched for and no barrier was calculated, so a member with no remark on a lower product may be only metastable too. Members can also differ in their cell, as each one's coverage shows, and unlike surfaces in their slab's thickness and in how fully they're ended. The methods beyond DFT are single points on r²SCAN+rVV10's structures. The RPA takes the whole slab and PBEsol's orbitals, and rSE adds renormalised single excitations. A CCSD(T)-corrected value is RPA+rSE's on the slab, or failing that r²SCAN+rVV10's, plus CCSD(T)'s difference from it on a capped cluster."], "members": [{"member": "bare C54-TiSi₂(001)", "note": "0.6 per nm²; F bonded to the surface's Ti at 1.80 Å; counted from a metastable form of the clean slab; in r²SCAN+rVV10 its class is unchecked against measurements; in RPA its class is unchecked against measurements", "RPA": -4.95, "r²SCAN+rVV10": -5.69, "rev-vdW-DF2": -5.82, "optB88-vdW": -5.81, "RPBE": -5.4}, {"member": "bare NiSi(010), in the setting Pnma, whose b is the shortest axis", "note": "0.9 per nm²; F bonded to the surface's Si at 1.61 Å; counted from a metastable form of the clean slab; in r²SCAN+rVV10 its class is unchecked against measurements; its own record has a doubt; in RPA its class is unchecked against measurements", "RPA": -4.97, "r²SCAN+rVV10": -5.57, "rev-vdW-DF2": -5.59, "vdW-DF2": -5.23, "RPBE": -5.21}], "agreement": {"margin": 0.05, "all methods": {"on_each_member's_sign": {"agree": 2, "disagree": 0}, "on_each_pair's_order": {"agree": 0, "disagree": 0, "too_close_to_tell": 1}}, "r²SCAN+rVV10 against RPA": {"on_each_member's_sign": {"agree": 2, "disagree": 0}, "on_each_pair's_order": {"agree": 0, "disagree": 0, "too_close_to_tell": 1}, "mean_difference": -0.67, "mean_absolute_difference_as_percent_of_the_mean_size": 13.5, "mean_absolute_difference_in_changes_between_members_as_percent_of_their_mean_size": null}, "rev-vdW-DF2 against RPA": {"on_each_member's_sign": {"agree": 2, "disagree": 0}, "on_each_pair's_order": {"agree": 0, "disagree": 0, "too_close_to_tell": 1}, "mean_difference": -0.745, "mean_absolute_difference_as_percent_of_the_mean_size": 15.0, "mean_absolute_difference_in_changes_between_members_as_percent_of_their_mean_size": null}, "RPBE against RPA": {"on_each_member's_sign": {"agree": 2, "disagree": 0}, "on_each_pair's_order": {"agree": 0, "disagree": 0, "too_close_to_tell": 1}, "mean_difference": -0.345, "mean_absolute_difference_as_percent_of_the_mean_size": 7.0, "mean_absolute_difference_in_changes_between_members_as_percent_of_their_mean_size": null}}}]}